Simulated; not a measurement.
{"formula": "Pt5GeAs", "space_group": "P4/mmm", "property": "Bader charges", "method": {"name": "r²SCAN, with Bader's analysis of the density", "program": "our DFT code", "known_error": "In our tests on over 100 crystals, our DFT code's and VASP's mean charges of an element differed by 0.01 e in the median, and by about 0.3 e at most, in perchlorates, where our DFT code's match a calculation with all the electrons."}, "notes": ["Sites are numbered by element in the order of the structure's list, and are given only where an element's atoms differ by 0.05 e or more.", "A Bader charge is not an oxidation state: in a salt it's usually smaller, and in an alloy it also counts how the atoms share the space.", "Our own script averages the atoms' charges, and gives any maximum of the density on a bond between two like atoms of a non-metal or metalloid to those atoms.", "Electrons between the atoms, as in an electride, count as an atom's unless the density has a maximum there.", "The values leave out spin–orbit coupling."], "structure": {"cell": {"a": 3.933, "c": 7.231}, "sites": [["Pt", "1a", 0, 0, 0], ["Pt", "4i", 0, 0.5, 0.2781], ["Ge", "1c", 0.5, 0.5, 0], ["As", "1b", 0, 0, 0.5]], "relaxed_in": "r²SCAN", "starting_structure": "a guess, made by putting other elements into a known structure and scaling its cell"}, "values": {"mean_charges_e": {"Pt": -0.25, "Ge": 0.79, "As": 0.45}, "charges_of_unlike_sites_e": {"Pt1": -0.33, "Pt2": -0.23}, "mean_basin_volumes_Å3": {"Pt": 17.3, "Ge": 12.3, "As": 12.9}}, "ground_state": {"method": "r²SCAN", "program": "our DFT code", "energy_above_hull_meV_per_atom": 128, "magnetic_order": "none"}, "run_times": {"this_property": ["Our DFT code, r²SCAN single point with Bader charges (7 atoms, 810 k-points): 21 s on 4 vCPUs (AMD EPYC)."]}}